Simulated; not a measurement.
{"title": "Diffusion of Al through TiSi₂, as an interstitial", "method": "Plane-wave PAW DFT in our DFT code, in a neutral periodic cell of the ideal crystal, of fixed size, at 0 K, with no zero-point energy or spin–orbit coupling. The learned potential PET-OMat-S 1.0 proposed starting structures, and gives none of the values. r²SCAN relaxed them with quicker settings: a 2×2×2 k-mesh, a smearing of 0.2 eV, coarser grids, larger cores for a host's late metals, and plane waves that fade out around 390 eV. r²SCAN's energies are single points at those structures, on a 6×6×5 mesh (interpolated from a coarser one) with that cutoff at 390 eV and a search for lower electronic and magnetic states, and are extrapolated from a smearing of 0.1 eV to none.", "search": "The potential found 13 forms and tried 81 paths between them. r²SCAN then made 12 relaxations, screened the saddles that could matter by single points, and made 0 climbing-image elastic bands, from bent starts. No saddle's vibrations were calculated. The search lets the guest push out a host atom that stays near, but adds no other defect to the ideal crystal. This is diffusion through the perfect lattice, while in a real film grain boundaries are often much faster.", "definitions": "The migration barrier is the highest saddle of the lowest path found on which the guest can travel without end, over the defect's lowest form. The highest saddle over the guest's own element is the solution energy plus the barrier. The guest comes from face-centred cubic Al. A relaxation volume is by how much the defect would swell the crystal at a fixed shape (which the bulk modulus also assumes), and directions are on the conventional cell's three axes.", "known_errors": "Interstitials' barriers in compounds haven't been checked against measurements. In tests, a final mesh 1.6 times as dense moved 9 barriers by 0.01 eV on average (0.4% of their size, and 0.03 eV at most), and 21 vacancies' formation energies by 0.03 eV on average (1.4% of their size, and 0.13 eV at most). Cells of twice the size moved 14 barriers by 0.09 eV on average (3.0% of their size, and 0.39 eV at most), and 12 vacancies' formation energies by 0.07 eV on average (2.3% of their size, and 0.29 eV at most). VASP in our DFT code's place moved 7 barriers by 0.01 eV on average (0.3% of their size, and 0.02 eV at most), and 4 vacancies' formation energies by 0.01 eV on average (0.3% of their size, and 0.02 eV at most). The search can miss a lower path or form. Of 53 routes that a test searched again, twice as hard and with other potentials, 4 ended with a saddle or a resting form over 0.1 eV lower, and 2 with one that much higher, by up to 23% of the barrier. ", "host": {"name": "TiSi₂", "structure": "the C54 phase", "space_group": "Fddd (70)", "r²SCAN lattice constants, Å": [4.779, 8.227, 8.523], "r²SCAN bulk modulus, GPa": 151, "supercell": "96 sites, at least 11.85 Å from their images", "formation energy, eV per atom": {"r²SCAN": -0.53, "PBEsol": -0.67, "RPBE": -0.52, "optB86b-vdW": -0.55}, "r²SCAN mean Bader charges, e": {"Ti": 1.25, "Si": -0.62}, "r²SCAN chemical potentials, in eV from the pure elements'": {"Ti-rich": {"Ti": 0.0, "Si": -0.79}, "Si-rich": {"Ti": -1.59, "Si": 0.0}}}, "no_result": "No compact form of this defect lasted in r²SCAN.", "run_times": ["r²SCAN relaxation of the perfect supercell, in our DFT code (96 atoms): 31 s on 16 vCPUs (AMD EPYC).", "r²SCAN single points at the full cutoff, on the fine mesh with a search for lower electronic states, and on the coarse mesh, in our DFT code (96 atoms): 373 s on 16 vCPUs (AMD EPYC).", "single points in PBEsol, RPBE, optB86b-vdW, in our DFT code (96 atoms): 50 s on 8 vCPUs (AMD EPYC).", "relaxations of a reference crystal or molecule in each functional, in our DFT code, 8 runs (2 to 8 atoms): 5 to 85 s each on 8 vCPUs (AMD EPYC).", "a search for forms and paths with the learned potential PET-OMat-S 1.0, which only proposes structures (97 atoms): 1,001 s on 8 vCPUs (AMD EPYC).", "a stretch of the search for the lowest path, which is many r²SCAN relaxations and elastic bands, in our DFT code (97 atoms): 695 s on 16 vCPUs (AMD EPYC)."]}